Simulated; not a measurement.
{"formula": "Cs3CmSb2O6", "space_group": "P-3m1", "property": "orbital make-up of the electronic states", "method": {"name": "r²SCAN, with Löwdin's projections of the states", "program": "our DFT code", "known_error": "In our tests on 61 crystals, our DFT code and VASP agreed within 0.05 eV on a centre and 1 point on a share nine times in ten, but another choice of orbitals often changes a share by 10 to 60% of itself, and typically moves a centre by 0.1 eV, or by 0.3 for an early metal's d and 0.7 for a metal's p."}, "notes": ["Our DFT code projects the states on free atoms' orbitals, made orthogonal by Löwdin's method, and our own script averages over energy, so counts and shares are approximate.", "A shell's centre is the mean energy of the middle 80% of its filled states, over all its element's atoms, and its marks are the means around their 10% and 90% points. Its count includes its share of the bonds, so a formally empty shell has one too.", "What a shell has below the lowest energy that is counted, as in the 2s bands of N, O and F, is left out, so its count can be short.", "Energies are from the valence-band top, and states are counted down to −12 eV, or −17 for Cs 5p and Sb 5s. A shell may have gaps between its marks, so its centre is a mean and needn't be a level. Weight in a distant band can pull a mark far out, and the centre too.", "In reality the 5f states of Cm are much changed by spin–orbit coupling and by correlation, which are left out, so their figures are only a rough guide.", "The shares of the highest filled and the lowest empty state are means over any states that are degenerate with them. Those within 0.3 eV can differ, since a flatter band nearby can outweigh that state.", "The empty d shell of Cs isn't projected on, so the other atoms' shares take in part of that weight.", "The d shell of Cm is wide enough to take in part of the neighbours' states, so its weight in the filled states can be too high.", "These states are calculated without spin–orbit coupling, which would split Cs 5p and Sb 5p.", "The remaining notes are on the crystal's structure and ground state.", "Nearly all the compounds of Cm from which the hull is built are copies of like elements' compounds, so a missing competing phase is likelier than usual.", "The gap in r²SCAN is typically 20 to 30% too narrow, by our tests.", "With spin–orbit coupling a gap in r²SCAN is usually too narrow, so it needn't be nearer the real one than the gap without.", "r²SCAN can choose the wrong magnetic order, or give one to a crystal that really has none."], "caution": "Some of these results are doubtful; see the notes after them.", "structure": {"cell": {"a": 6.336, "c": 7.919}, "sites": [["Cs", "1a", 0, 0, 0], ["Cs", "2d", "1/3", "2/3", 0.3294], ["Cm", "1b", 0, 0, 0.5], ["Sb", "2d", "1/3", "2/3", 0.7863], ["O", "6i", 0.1762, 0.8238, 0.6727]], "relaxed_in": "r²SCAN", "starting_structure": "a guess, made by putting other elements into another crystal's structure, with its cell estimated from like compounds, by learned potentials and a fit to DFT's volumes"}, "values": {"filled_shells": {"Cs 5p": {"electrons_per_atom": 5.9, "centre_eV": -7.79, "lower_mark_eV": -8.4, "upper_mark_eV": -6.9}, "Cm 6d": {"electrons_per_atom": 1.3, "centre_eV": -3.33, "lower_mark_eV": -7.3, "upper_mark_eV": -1.5}, "Cm 5f": {"electrons_per_atom": 7.1, "centre_eV": -1.14, "lower_mark_eV": -2.4, "upper_mark_eV": -0.4}, "Sb 5s": {"electrons_per_atom": 1.3, "centre_eV": -6.88, "lower_mark_eV": -8.4, "upper_mark_eV": -1.1}, "Sb 5p": {"electrons_per_atom": 1.8, "centre_eV": -3.42, "lower_mark_eV": -5.5, "upper_mark_eV": -1.0}, "O 2p": {"electrons_per_atom": 5.0, "centre_eV": -2.47, "lower_mark_eV": -5.2, "upper_mark_eV": -1.1}}, "shares_within_0.3_eV_of_the_valence_band_top_percent": {"O 2p": 41, "Cm 5f": 39, "Sb 5p": 9, "Sb 5s": 5, "Cm 6d": 1, "the rest": 5}, "shares_within_0.3_eV_of_the_conduction_band_bottom_percent": {"Sb 5p": 38, "O 2p": 13, "Cm 5f": 2, "Cm 6d": 2, "Sb 5s": 1, "the rest": 44}, "shares_of_the_highest_filled_state_percent": {"O 2p": 44, "Cm 5f": 33, "Sb 5p": 11, "Sb 5s": 8, "the rest": 5}, "shares_of_the_lowest_empty_state_percent": {"Sb 5p": 34, "O 2p": 11, "Cm 5f": 1, "Cm 6d": 1, "the rest": 52}}, "ground_state": {"method": "r²SCAN", "program": "our DFT code", "energy_above_hull_meV_per_atom": 0, "magnetic_order": "antiferromagnetic"}, "notes_on_the_results": {"notes": ["The highest energy at which Cs 5p holds most of the states is −7.27 eV, and the next band begins 2.50 eV above that.", "The rest of the states lies in shells that aren't named, such as most elements' outer s, or in no orbital, as between the atoms. At the conduction-band bottom it is so large that the named shells are a poor description. Most metals' empty p shells aren't projected on, so their neighbours' counts and shares take in part of that weight."]}, "run_times": {"this_property": ["Our DFT code, r²SCAN single point with density of states (24 atoms, 5×5×5 k-mesh, 10×10×10 k-mesh for the density of states, spin-polarised): 6.9 min on 16 vCPUs (Intel Xeon)."]}}